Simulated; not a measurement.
{"formula": "Y6Mg5Ga", "space_group": "Cmmm", "property": "Bader charges", "method": {"name": "r²SCAN, with Bader's analysis of the density", "program": "our DFT code", "known_error": "In our tests on over 100 crystals, our DFT code's and VASP's mean charges of an element differed by 0.01 e in the median, and by about 0.3 e at most, in perchlorates, where our DFT code's match a calculation with all the electrons."}, "notes": ["Sites are numbered by element in the order of the structure's list, and are given only where an element's atoms differ by 0.05 e or more.", "A Bader charge is not an oxidation state: in a salt it's usually smaller, and in an alloy it also counts how the atoms share the space.", "Our own script averages the atoms' charges, and gives any maximum of the density on a bond between two like atoms of a non-metal or metalloid to those atoms.", "Electrons between the atoms, as in an electride, count as an atom's unless the density has a maximum there."], "structure": {"cell": {"a": 5.321, "b": 16.011, "c": 7.516}, "sites": [["Y", "4k", 0, 0, 0.2617], ["Y", "8n", 0, 0.3395, 0.2567], ["Mg", "2b", 0.5, 0, 0], ["Mg", "4i", 0, 0.169, 0], ["Mg", "4j", 0, 0.1742, 0.5], ["Ga", "2c", 0.5, 0, 0.5]], "relaxed_in": "r²SCAN", "starting_structure": "a guess, made by putting other elements into a known structure and scaling its cell"}, "values": {"mean_charges_e": {"Y": 1.09, "Mg": -0.85, "Ga": -2.33}, "charges_of_unlike_sites_e": {"Y1": 1.15, "Y2": 1.07, "Mg1": -0.93, "Mg2": -0.82, "Mg3": -0.83}, "mean_basin_volumes_Å3": {"Y": 22.4, "Mg": 29.4, "Ga": 38.8}}, "ground_state": {"method": "r²SCAN", "program": "our DFT code", "energy_above_hull_meV_per_atom": 19, "magnetic_order": "none"}, "run_times": {"this_property": ["Our DFT code, r²SCAN single point with Bader charges (12 atoms, 320 k-points): 16 s on 16 vCPUs (AMD EPYC)."]}}